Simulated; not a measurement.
{"title": "Ordered monolayers of R–PO(OH)₂ (R = butyl) on bare wurtzite ZnO(10-10)", "method": "Plane-wave PAW DFT in VASP 6.6.1, at 0 K with no vibrations. rev-vdW-DF2 relaxed the structures, and r²SCAN+rVV10, optB88-vdW and BEEF-vdW are single points on those. The three vdW-DFs use VASP's recommended PAW datasets at 500 eV, and r²SCAN+rVV10 harder ones at 600 eV. The single points have real-space projectors, a dipole correction and on a metal a finer mesh of k-points than the relaxations. Smearing is Gaussian, of 0.15 eV on a metal and otherwise 0.03, and energies are extrapolated to none. At each density, rigid molecules with extended chains were packed from random starts, the learned potential PET-MAD-S with D3 relaxed and varied the best of those, and DFT relaxed the lowest few. The free molecule is the lowest of up to four conformers, with its chain extended. A second search on the potential began from the lowest arrangements of the heads and their protons that it had found with ethyl tails.", "known_errors": "This kind of calculation missed our marks against measured monolayers, each of which was compared at its measured density, or else at the one with the lowest energy per molecule. For 33 layers the change of work function was off by 0.5 to 0.6 eV (69 to 87%, by the functional), mostly too negative, which is about as poor as guessing one value. Only 8 of those were measured from a clean face, and there rev-vdW-DF2 was off by 0.4 eV (56%). The tilts of 22 were off by 23° (109%), mostly too large. The thicknesses of 13 were off by 18%, and the densities of 18 by 19%, both mostly too small. The energies are unchecked. A second, harder search of 55 random layers found a packing over 0.1 eV lower for 3 of them, by up to 0.3 eV (16%). It moved their changes of work function, which depend strongly on the packing, by about 0.14 eV (12%) on average, and by up to 1.6 eV. Finer k-points moved 16 layers' energies by at most 0.02 eV (0.3% on average). The layer is a perfect crystal with at most three molecules in its cell, on a flat face. So small a cell can space the heads unevenly, which overstates a layer's crowding. A real layer has disordered chains, domains and pinholes, and may rebuild the face, as thiolates do on Cu, Ag and Au by binding adatoms. The search started from the stated form of the head, with acidic protons free to move, so another form may be lower. No barrier to forming the layer, or to its falling apart, was calculated. The energies leave out the entropy that a gas loses on binding, and any solvent, so they don't by themselves say which density forms. ", "face": {"name": "bare wurtzite ZnO(10-10)", "made": "The slab was cut from the bulk crystal, with 4 bilayers, of which the lowest 2 are held. Its back is bare and relaxed. It keeps the lattice constants of r²SCAN+rVV10, and was relaxed again in each layer's own cell."}, "molecule": {"formula": "C₄H₁₁O₃P", "smiles": "OP(=O)(O)CCCC", "R": "butyl"}, "equation": "R–PO(OH)₂ → RPO₃H* + H*", "notation": "* marks what is on the face, and a negative energy is downhill from the clean face and the gas. The H* is on one of the face's anions. A tilt is from the face's normal, and the thickness runs from the clean face's highest atom to each molecule's highest, both other than H, and is averaged over the cell's molecules. The change of work function is that of the vacuum level over the face, against that under the slab. It leaves out band bending.", "layers": [{"molecules_per_nm²": 3.98, "area_per_molecule_Å²": 25.1, "molecules_in_the_cell": 2, "k_points": "2×3", "energy_of_the_equation_per_molecule_eV": {"rev-vdW-DF2": -3.15, "r²SCAN+rVV10": -3.41, "optB88-vdW": -3.42, "BEEF-vdW": -2.77}, "energy_per_area_in_rev-vdW-DF2_eV_per_nm²": -12.5, "change_of_work_function_eV": {"rev-vdW-DF2": -0.3, "r²SCAN+rVV10": -0.19, "optB88-vdW": -0.29, "BEEF-vdW": -0.16}, "tilt_of_each_tail_degrees": [45, 42], "thickness_Å": 6.9, "gauche_bonds_within_the_cell's_tails": 0, "each_molecule's_bonds_to_the_face_Å": ["O–Zn 1.92, O–Zn 1.96", "O–Zn 1.91"], "packings_relaxed_with_the_potential": 476, "DFT's_other_packings_above_it_eV_per_molecule": [0.03, 0.05, 0.14], "doubts": ["Some of these results are doubtful; see the notes after them."], "notes_on_the_results": {"doubts": ["A proton has passed between the cell's heads, which hold 0 and 2 acidic H, so the equation gives only their average form."]}}, {"molecules_per_nm²": 2.98, "area_per_molecule_Å²": 33.5, "molecules_in_the_cell": 1, "k_points": "3×3", "energy_of_the_equation_per_molecule_eV": {"rev-vdW-DF2": -3.53, "r²SCAN+rVV10": -3.81, "optB88-vdW": -3.79, "BEEF-vdW": -3.18}, "energy_per_area_in_rev-vdW-DF2_eV_per_nm²": -10.5, "change_of_work_function_eV": {"rev-vdW-DF2": -0.52, "r²SCAN+rVV10": -0.43, "optB88-vdW": -0.51, "BEEF-vdW": -0.4}, "tilt_of_each_tail_degrees": [64], "thickness_Å": 6.0, "gauche_bonds_within_the_cell's_tails": 0, "each_molecule's_bonds_to_the_face_Å": ["O–Zn 1.93, O–Zn 1.99"], "packings_relaxed_with_the_potential": 235, "DFT's_other_packings_above_it_eV_per_molecule": [0.06, 0.06]}, {"molecules_per_nm²": 2.39, "area_per_molecule_Å²": 41.9, "molecules_in_the_cell": 2, "k_points": "2×2", "energy_of_the_equation_per_molecule_eV": {"rev-vdW-DF2": -3.58, "r²SCAN+rVV10": -3.91, "optB88-vdW": -3.83, "BEEF-vdW": -3.16}, "energy_per_area_in_rev-vdW-DF2_eV_per_nm²": -8.5, "change_of_work_function_eV": {"rev-vdW-DF2": -0.45, "r²SCAN+rVV10": -0.37, "optB88-vdW": -0.44, "BEEF-vdW": -0.31}, "tilt_of_each_tail_degrees": [30, 109], "thickness_Å": 5.7, "gauche_bonds_within_the_cell's_tails": 0, "each_molecule's_bonds_to_the_face_Å": ["O–Zn 1.93, O–Zn 1.97", "O–Zn 1.93, O–Zn 1.97"], "packings_relaxed_with_the_potential": 479, "DFT's_other_packings_above_it_eV_per_molecule": [0.1, 0.12], "notes_on_the_results": {"doubts": ["Protons moved as it relaxed. In each cell the molecules have given 3 to the face, where by the equation they give 2. The values are of the relaxed structure."]}}], "between_the_densities": {"molecules_per_nm²_with_the_lowest_energy_per_molecule": {"rev-vdW-DF2": 2.39, "r²SCAN+rVV10": 2.39, "optB88-vdW": 2.39, "BEEF-vdW": 2.98}, "one_density_is_within_0.05_eV_of_the_lowest_in_every_method": true, "energy_of_each_added_molecule_eV": {"from 2.39 to 2.98 per nm²": {"rev-vdW-DF2": -3.3, "r²SCAN+rVV10": -3.4, "optB88-vdW": -3.6, "BEEF-vdW": -3.3}, "from 2.98 to 3.98 per nm²": {"rev-vdW-DF2": -2.0, "r²SCAN+rVV10": -2.2, "optB88-vdW": -2.3, "BEEF-vdW": -1.5}}, "note": "An added molecule's energy is a small difference between two layers, which magnifies their errors several times."}, "structure_of_one_layer": {"molecules_per_nm²": 3.98, "cell_Å": [[-6.451, 5.196, 0.0], [-3.226, -5.196, 0.0], [0.0, 0.0, 36.0]], "atoms_Å": ["Zn -8.07 0.16 1.34 held", "O -4.84 1.97 1.00 held", "Zn -3.23 2.58 1.82 held", "O -6.46 -0.66 1.96 held", "Zn -6.45 5.18 3.88 held", "O -6.45 1.94 3.77 held", "Zn -4.84 2.56 4.68 held", "O -8.06 -0.67 4.76 held", "Zn -8.06 -0.04 6.67", "O -4.83 1.96 6.59", "Zn -6.44 2.54 7.60", "O -6.45 4.54 7.63", "Zn -6.50 -0.05 9.59", "O -6.41 1.93 9.49", "Zn -4.83 2.54 10.54", "O -8.08 -0.69 10.51", "Zn -4.84 0.16 1.34 held", "O -4.84 -3.22 1.00 held", "Zn -3.23 -2.62 1.82 held", "O -3.23 -0.66 1.96 held", "Zn -6.45 -0.02 3.88 held", "O -3.22 1.94 3.77 held", "Zn -4.84 -2.64 4.68 held", "O -4.84 -0.67 4.76 held", "Zn -4.86 -0.02 6.64", "O -4.85 -3.26 6.59", "Zn -3.23 2.58 7.57", "O -6.44 -0.63 7.66", "Zn -3.24 0.00 9.35", "O -3.24 1.95 9.44", "Zn -4.85 -2.74 10.50", "O -4.79 -0.71 10.41", "Zn -1.62 0.16 1.34 held", "O -8.07 1.97 1.00 held", "Zn -6.45 2.58 1.82 held", "O -6.46 4.54 1.96 held", "Zn -3.23 -0.02 3.88 held", "O -3.22 -3.26 3.77 held", "Zn -8.06 2.56 4.68 held", "O -1.61 -0.67 4.76 held", "Zn -1.60 -0.04 6.64", "O -8.05 1.94 6.60", "Zn -3.23 -2.68 7.57", "O -3.23 -0.69 7.54", "Zn -6.40 5.14 9.53", "O -3.24 -3.27 9.48", "Zn -1.61 -2.69 10.41", "O -1.65 -0.67 10.35", "O -1.99 2.13 12.35", "P -3.18 1.29 12.85", "O -4.56 1.89 12.37", "O -3.10 -0.18 12.41", "C -3.20 1.42 14.65", "C -3.39 2.85 15.15", "C -3.36 2.95 16.68", "C -3.57 4.38 17.18", "H -1.97 -0.45 11.31", "H -2.25 0.99 15.00", "H -4.01 0.76 15.02", "H -4.35 3.25 14.77", "H -2.61 3.50 14.72", "H -2.40 2.56 17.05", "H -4.14 2.29 17.10", "H -3.49 4.44 18.28", "H -2.81 5.06 16.75", "H -4.56 4.76 16.89", "O -1.38 -2.87 12.29", "P -1.47 -3.95 13.36", "O -2.16 -5.26 12.87", "O -0.01 -4.27 13.87", "C -2.42 -3.38 14.77", "C -1.71 -2.27 15.55", "C -2.56 -1.75 16.71", "C -1.82 -0.73 17.57", "H 0.72 -3.85 13.28", "H -2.63 -4.26 15.41", "H -3.38 -3.03 14.35", "H -1.46 -1.44 14.86", "H -0.75 -2.66 15.95", "H -2.89 -2.60 17.34", "H -3.49 -1.30 16.30", "H -2.46 -0.33 18.37", "H -0.93 -1.19 18.04", "H -1.48 0.13 16.97", "H -8.34 -0.36 11.87", "H -4.46 -0.47 11.34"]}, "run_times": ["rev-vdW-DF2 relaxation of a molecule in VASP, with the learned potential PET-MAD-S choosing the steps, 4 runs (19 atoms): 325 to 1,616 s each on 32 vCPUs (AMD EPYC).", "single points of a molecule in VASP, in rev-vdW-DF2, optB88-vdW, BEEF-vdW (19 atoms): 177 s on 32 vCPUs (Intel Xeon).", "single points of a molecule in VASP, in r²SCAN+rVV10 (19 atoms): 283 s on 32 vCPUs (AMD EPYC).", "search over packings with the learned potential PET-MAD-S and D3, 20 runs (74 to 118 atoms): 706 to 1,948 s each on 32 vCPUs (AMD EPYC, Intel Xeon).", "rev-vdW-DF2 relaxation in VASP, with the learned potential PET-MAD-S choosing the steps, 13 runs (51 to 118 atoms): 293 to 2,547 s each on 32 vCPUs (AMD EPYC, Intel Xeon).", "rev-vdW-DF2 relaxation in VASP, with the learned potential PET-MAD-S choosing the steps, 6 runs (32 to 48 atoms): 556 to 1,682 s each on 16 vCPUs (AMD EPYC, Intel Xeon).", "single points in VASP, in rev-vdW-DF2, optB88-vdW, BEEF-vdW, 4 runs (51 to 118 atoms): 658 to 2,591 s each on 32 vCPUs (AMD EPYC, Intel Xeon).", "single points in VASP, in r²SCAN+rVV10, 6 runs (32 to 118 atoms): 551 to 2,190 s each on 32 vCPUs (AMD EPYC, Intel Xeon).", "single points in VASP, in rev-vdW-DF2, with spin, 3 runs (51 to 118 atoms): 245 to 584 s each on 32 vCPUs (AMD EPYC).", "single points in VASP, in rev-vdW-DF2, optB88-vdW, BEEF-vdW, 2 runs (32 to 48 atoms): 689 to 1,126 s each on 16 vCPUs (AMD EPYC).", "search over packings with the learned potential PET-MAD-S and D3, 10 runs (45 to 51 atoms): 221 to 391 s each on 16 vCPUs (AMD EPYC, Intel Xeon)."]}